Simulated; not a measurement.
{"material": "R-3m Th₃N₄(0001) on Pnma SrIn₂O₄(001)", "family": "junctions of semiconductors and insulators", "design": {"substrate": "SrIn2O4", "film": "Th3N4", "fit": 1}, "method": "One abrupt interface between two stoichiometric slabs in vacuum, at 0 K, with the film strained to the substrate. Indices are on the axes of each space group's standard setting. Each crystal was relaxed beforehand in r²SCAN+rVV10 in VASP. The learned potential PET-MAD ranked its faces and endings, and with D3 chose the arrangement, and but for magnetic metals and some other magnets set the film's thinning and inner displacements and each slab's far face, which DFT holds as they are. r²SCAN+rVV10 in our DFT code (PAW, 480 eV, dipole correction) relaxed up to 6 Å on each side of the interface, and the same atoms of each slab alone, for up to three pairs of endings. The values are those of the pair with the highest work of separation less the cost of its two cuts, which is the potential's less what the bare slabs gain in DFT. Band edges are those of the unstrained bulk crystals in HSE06, plus any spin–orbit shift from r²SCAN in VASP, lined up by the atoms' potentials in each slab's middle, and followed to the interface along any field there.", "check_against_measurements": {"summary": "The valence offsets were compared with published measurements on 103 pairs, whatever face was measured, and the conduction offsets on 40, many of them derived from measured gaps. They were 0.91 and 0.93 eV off (root mean square). Half of the valence offsets were within 0.38 eV, but 19 missed by over 1 eV, and the worst by 3.9 eV. Sorted afterwards, those with a face that is said to be made neutral by a partly filled plane, or with a warning of a field, did no better than predicting no change, and those with a gap of over 6 eV were about 1.2 eV off. The work and the dipole are unchecked. About a fifth of the library was added after this comparison: most of its magnets, ordered alloys and semimetals, every crystal of over 24 atoms, and those with Pr, Nd or a noble gas.", "properties": {"valence offset": {"bar": "missed, with a mean error in a change of 0.92 eV, against a bar of 0.35 and 1.76 for predicting no change", "least_change_taken_as_resolved": "0.95 eV"}, "conduction offset": {"bar": "missed, with a mean error in a change of 0.70 eV, against a bar of 0.35 and 1.42 for predicting no change", "least_change_taken_as_resolved": "0.95 eV"}}}, "known_limit": "Our DFT code often warns that a k-mesh, which is shifted off Γ, lacks the crystal's symmetry. For 107 bulk crystals with that warning, the HSE06 gaps were within 0.1 eV of VASP's. Its effect on the slabs is untested.", "warnings": ["Only those faces of SrIn₂O₄ that have small cells were tried, so it may have one of lower energy.", "Nothing tests how far the two crystals would react in time, or whether this interface could be grown. Other faces, endings or oxygen contents can give very different values."], "substrate": {"formula": "SrIn2O4", "space_group": "Pnma", "lattice_lengths_A": [9.829, 3.275, 11.516], "face": "(001)", "cells_in_the_ending": 1, "outer_planes_before_relaxing": "O, SrO at 0.7 Å, In₂ at 1.3 Å, O at 1.6 Å", "on_the_relaxed_bare_face": "each element's outermost atom lies at a depth of 0.0 Å for O, 0.7 Å for Sr and 1.0 Å for In", "hse06_gap_eV": 3.49, "r2scan_rvv10_gap_without_spin_orbit_coupling_eV": 2.58, "spin_orbit_coupling_included": true, "bare_ionisation_energy_eV": 6.8, "bare_electron_affinity_eV": 3.31}, "film": {"formula": "Th3N4", "space_group": "R-3m", "lattice_lengths_A": [3.872, 3.872, 27.299], "face": "(0001)", "cells_in_the_ending": 1, "outer_planes_before_relaxing": "N, Th at 0.6 Å, N at 2.4 Å", "on_the_relaxed_bare_face": "each element's outermost atom lies at a depth of 0.0 Å for N and 0.5 Å for Th", "note": "The lattice lengths are the unstrained crystal's, and the bare levels the strained film's.", "hse06_gap_eV": 2.23, "r2scan_rvv10_gap_without_spin_orbit_coupling_eV": 1.74, "spin_orbit_coupling_included": true, "bare_ionisation_energy_eV": 4.85, "bare_electron_affinity_eV": 2.62}, "fit": "5 cells of Th₃N₄(0001) on 2 of SrIn₂O₄(001), with [10-10] along [010], in 64.4 Å² and 182 atoms; the film is strained by +1.5% and −2.3% in the plane and +0.5% along its normal", "values": {"valence_offset_eV": 2.96, "conduction_offset_eV": 1.71, "work_of_separation_J_per_m2": 1.39, "shortest_distance_across_A": 2.3, "interface_dipole_eV": 1.02, "alignment": "staggered (type II), with the lower conduction edge in SrIn₂O₄ and the higher valence edge in Th₃N₄"}, "standard_errors": {}, "definitions": {"valence_offset_eV": "The film's valence edge less the substrate's.", "conduction_offset_eV": "The film's conduction edge less the substrate's.", "work_of_separation_J_per_m2": "The energy to part the interface into two relaxed slabs, with the film still strained.", "shortest_distance_across_A": "The shortest distance between an atom of the substrate and one of the film.", "interface_dipole_eV": "How far joining raises the film's levels against the substrate's, from where a common vacuum level puts them."}, "search": ["the learned potential PET-MAD, with D3's dispersion, relaxed 32 placings, and has a work of separation of 1.55 J/m² for this one", "SrIn₂O₄ ends, before relaxing and in one cell of its face, in O, SrO at 0.7 Å, In₂ at 1.3 Å, O at 1.6 Å", "Th₃N₄ ends, before relaxing and in one cell of its face, in N, Th at 0.6 Å, N at 2.4 Å"], "other_endings": [], "bonding": "shortest distance across 2.30 Å (N–In, the film's atom first); contacts within 1.17 times their covalent radii and 0.7 Å of both atoms' shortest: N–In 1.6 per nm² at 2.30 Å, Th–O 7.8 per nm² at 2.43–3.04 Å, N–Sr 3.1 per nm² at 2.52–2.63 Å", "structure": {"cell_A": [[-6.55, 0.0, 0.0], [-3.275, -9.829, 0.0], [0.0, 0.0, 53.76]], "symbols": "O O Sr In In O O O O In In Sr O O O O Sr In In O O O O In In Sr O O O O Sr In In O O O O In In Sr O O O O Sr In In O O O O In In Sr O O O O Sr In In O O O O In In Sr O O O O Sr In In O O O O In In Sr O O O O Sr In In O O O O In In Sr O O O O Sr In In O O O O In In Sr O O N Th N Th N Th N N Th N Th N Th N N Th N Th N Th N N Th N Th N Th N N Th N Th N Th N N Th N Th N Th N N Th N Th N Th N N Th N Th N Th N N Th N Th N Th N N Th N Th N Th N", "substrate_atoms": 112, "positions_from_the_learned_potential_A": [[-2.45, -0.12, 6.87], [-4.09, -7.0, 7.47], [-5.73, -2.35, 7.61], [-5.73, -5.83, 7.97], [-4.09, -9.11, 7.85], [-4.1, -4.24, 8.06], [-4.09, -1.35, 9.08], [-5.73, -8.67, 9.46], [-5.73, -5.65, 10.07], [-5.73, -0.78, 10.44], [-4.09, -4.21, 10.45], [-4.09, -7.46, 10.92], [-5.73, -2.91, 11.09], [-4.09, -0.24, 11.73], [-4.09, -5.13, 12.44], [-5.73, -7.8, 13.02], [-4.09, -2.51, 13.19], [-4.09, -9.14, 13.66], [-5.73, -5.71, 13.72], [-5.73, -0.79, 14.08], [-5.73, -3.72, 14.7], [-4.09, -6.11, 15.18], [-4.09, -9.04, 15.8], [-4.09, -4.12, 16.17], [-5.73, -0.69, 16.22], [-5.73, -7.31, 16.7], [-4.09, -2.03, 16.87], [-5.73, -4.69, 17.45], [-5.73, -9.61, 18.2], [-4.09, -6.95, 18.78], [-5.73, -2.4, 18.94], [-5.73, -5.6, 19.42], [-4.09, -9.03, 19.48], [-4.09, -4.12, 19.84], [-4.09, -1.19, 20.46], [-5.73, -8.64, 20.94], [-5.73, -5.71, 21.56], [-5.73, -0.8, 21.93], [-4.09, -4.23, 21.98], [-4.09, -7.43, 22.46], [-5.73, -2.88, 22.63], [-4.09, -0.22, 23.2], [-4.11, -5.15, 23.94], [-5.72, -7.8, 24.61], [-4.08, -2.49, 24.63], [-4.09, -9.16, 25.2], [-5.74, -5.7, 25.18], [-5.72, -0.78, 25.56], [-5.74, -3.73, 26.16], [-4.15, -6.07, 26.71], [-4.01, -9.1, 27.47], [-4.19, -4.0, 27.64], [-5.66, -0.76, 27.66], [-5.73, -7.32, 28.06], [-4.1, -1.94, 28.42], [-5.92, -4.51, 29.1], [-5.73, -0.12, 6.87], [-7.37, -7.0, 7.47], [-2.46, -2.35, 7.61], [-2.46, -5.83, 7.97], [-7.37, -9.11, 7.85], [-7.37, -4.24, 8.06], [-0.82, -1.35, 9.08], [-9.01, -8.67, 9.46], [-2.46, -5.65, 10.07], [-2.46, -0.78, 10.44], [-7.37, -4.21, 10.45], [-7.37, -7.46, 10.92], [-2.46, -2.91, 11.09], [-0.82, -0.24, 11.73], [-7.37, -5.13, 12.44], [-9.01, -7.8, 13.02], [-7.37, -2.51, 13.19], [-7.37, -9.14, 13.66], [-2.46, -5.71, 13.72], [-2.46, -0.79, 14.08], [-2.46, -3.72, 14.7], [-7.37, -6.11, 15.18], [-7.37, -9.04, 15.8], [-7.37, -4.12, 16.17], [-2.46, -0.69, 16.22], [-2.46, -7.31, 16.7], [-0.82, -2.03, 16.87], [-2.46, -4.69, 17.45], [-9.01, -9.61, 18.2], [-7.37, -6.95, 18.78], [-2.46, -2.4, 18.94], [-2.46, -5.6, 19.42], [-7.37, -9.03, 19.48], [-7.37, -4.12, 19.84], [-0.82, -1.19, 20.46], [-9.01, -8.64, 20.94], [-2.46, -5.71, 21.56], [-2.46, -0.8, 21.93], [-7.37, -4.23, 21.98], [-7.37, -7.43, 22.46], [-2.46, -2.88, 22.63], [-0.82, -0.22, 23.2], [-7.39, -5.14, 23.97], [-9.01, -7.81, 24.62], [-7.38, -2.49, 24.67], [-7.33, -9.16, 25.21], [-2.5, -5.71, 25.2], [-2.41, -0.77, 25.71], [-2.51, -3.72, 26.16], [-7.4, -6.12, 26.69], [-7.35, -9.08, 27.39], [-7.45, -4.17, 27.55], [-2.34, -0.79, 27.92], [-2.48, -7.26, 28.14], [-7.23, -2.15, 28.15], [-2.61, -4.65, 28.93], [-2.38, -2.75, 46.89], [-3.41, -0.78, 46.31], [-4.75, -2.77, 44.47], [-2.54, -2.77, 43.26], [-3.66, -0.8, 42.06], [-4.81, -2.76, 40.21], [-2.57, -2.76, 39.63], [-4.78, -2.76, 37.75], [-2.55, -2.76, 37.17], [-3.69, -0.8, 35.32], [-1.57, -0.84, 34.19], [-2.62, -2.54, 33.05], [-3.86, -0.68, 31.08], [-1.74, -0.71, 30.23], [-5.66, -4.72, 46.89], [-6.68, -2.75, 46.31], [-8.03, -4.73, 44.47], [-5.81, -4.73, 43.26], [-6.94, -2.76, 42.06], [-8.08, -4.73, 40.21], [-5.85, -4.73, 39.63], [-8.06, -4.73, 37.75], [-5.83, -4.72, 37.17], [-6.97, -2.77, 35.32], [-4.85, -2.76, 33.8], [-5.6, -5.11, 32.84], [-7.15, -2.91, 30.57], [-5.03, -2.73, 31.33], [-5.66, -8.65, 46.89], [-6.68, -6.68, 46.31], [-8.03, -8.66, 44.47], [-5.81, -8.66, 43.26], [-6.94, -6.7, 42.06], [-8.08, -8.66, 40.21], [-5.85, -8.66, 39.63], [-8.06, -8.66, 37.75], [-5.83, -8.65, 37.17], [-6.97, -6.7, 35.32], [-4.72, -6.63, 34.28], [-6.08, -8.76, 32.68], [-7.0, -6.81, 31.41], [-4.84, -6.95, 30.36], [-2.38, -6.68, 46.89], [-3.41, -4.71, 46.31], [-4.75, -6.7, 44.47], [-2.54, -6.7, 43.26], [-3.66, -4.73, 42.06], [-4.81, -6.7, 40.21], [-2.57, -6.7, 39.63], [-4.78, -6.69, 37.75], [-2.55, -6.69, 37.17], [-3.69, -4.73, 35.32], [-1.57, -4.63, 33.91], [-2.71, -7.02, 32.91], [-3.96, -4.87, 30.95], [-1.62, -4.76, 31.56], [-5.66, -0.79, 46.89], [-3.41, -8.64, 46.31], [-1.48, -0.8, 44.47], [-5.81, -0.8, 43.26], [-3.66, -8.66, 42.06], [-1.53, -0.8, 40.21], [-5.85, -0.8, 39.63], [-1.51, -0.79, 37.75], [-5.83, -0.79, 37.17], [-3.69, -8.66, 35.32], [-8.11, -8.69, 34.27], [-5.91, -0.5, 32.92], [-3.77, -8.75, 31.3], [-8.18, -8.5, 30.29]], "relaxed_positions_A": [[-2.45, -0.12, 6.87], [-4.09, -7.0, 7.47], [-5.73, -2.35, 7.61], [-5.73, -5.83, 7.97], [-4.09, -9.11, 7.85], [-4.1, -4.24, 8.06], [-4.09, -1.35, 9.08], [-5.73, -8.67, 9.46], [-5.73, -5.65, 10.07], [-5.73, -0.78, 10.44], [-4.09, -4.21, 10.45], [-4.09, -7.46, 10.92], [-5.73, -2.91, 11.09], [-4.09, -0.24, 11.73], [-4.09, -5.13, 12.44], [-5.73, -7.8, 13.02], [-4.09, -2.51, 13.19], [-4.09, -9.14, 13.66], [-5.73, -5.71, 13.72], [-5.73, -0.79, 14.08], [-5.73, -3.72, 14.7], [-4.09, -6.11, 15.18], [-4.09, -9.04, 15.8], [-4.09, -4.12, 16.17], [-5.73, -0.69, 16.22], [-5.73, -7.31, 16.7], [-4.09, -2.03, 16.87], [-5.73, -4.69, 17.45], [-5.73, -9.61, 18.2], [-4.09, -6.95, 18.78], [-5.73, -2.4, 18.94], [-5.73, -5.6, 19.42], [-4.09, -9.03, 19.48], [-4.09, -4.12, 19.84], [-4.09, -1.19, 20.46], [-5.73, -8.64, 20.94], [-5.73, -5.71, 21.56], [-5.73, -0.8, 21.93], [-4.09, -4.23, 21.98], [-4.09, -7.43, 22.46], [-5.73, -2.88, 22.63], [-4.09, -0.22, 23.2], [-4.11, -5.16, 23.91], [-5.72, -7.8, 24.56], [-4.09, -2.47, 24.67], [-4.08, -9.15, 25.21], [-5.75, -5.7, 25.17], [-5.71, -0.76, 25.56], [-5.75, -3.73, 26.12], [-4.16, -6.07, 26.67], [-4.0, -9.05, 27.44], [-4.24, -3.99, 27.65], [-5.65, -0.7, 27.68], [-5.74, -7.29, 28.07], [-4.07, -1.92, 28.3], [-5.95, -4.54, 29.03], [-5.73, -0.12, 6.87], [-7.37, -7.0, 7.47], [-2.46, -2.35, 7.61], [-2.46, -5.83, 7.97], [-7.37, -9.11, 7.85], [-7.37, -4.24, 8.06], [-0.82, -1.35, 9.08], [-9.01, -8.67, 9.46], [-2.46, -5.65, 10.07], [-2.46, -0.78, 10.44], [-7.37, -4.21, 10.45], [-7.37, -7.46, 10.92], [-2.46, -2.91, 11.09], [-0.82, -0.24, 11.73], [-7.37, -5.13, 12.44], [-9.01, -7.8, 13.02], [-7.37, -2.51, 13.19], [-7.37, -9.14, 13.66], [-2.46, -5.71, 13.72], [-2.46, -0.79, 14.08], [-2.46, -3.72, 14.7], [-7.37, -6.11, 15.18], [-7.37, -9.04, 15.8], [-7.37, -4.12, 16.17], [-2.46, -0.69, 16.22], [-2.46, -7.31, 16.7], [-0.82, -2.03, 16.87], [-2.46, -4.69, 17.45], [-9.01, -9.61, 18.2], [-7.37, -6.95, 18.78], [-2.46, -2.4, 18.94], [-2.46, -5.6, 19.42], [-7.37, -9.03, 19.48], [-7.37, -4.12, 19.84], [-0.82, -1.19, 20.46], [-9.01, -8.64, 20.94], [-2.46, -5.71, 21.56], [-2.46, -0.8, 21.93], [-7.37, -4.23, 21.98], [-7.37, -7.43, 22.46], [-2.46, -2.88, 22.63], [-0.82, -0.22, 23.2], [-7.4, -5.15, 23.93], [-9.01, -7.8, 24.56], [-7.38, -2.48, 24.69], [-7.33, -9.15, 25.21], [-2.51, -5.71, 25.19], [-2.4, -0.75, 25.69], [-2.53, -3.72, 26.13], [-7.42, -6.1, 26.66], [-7.35, -9.03, 27.36], [-7.48, -4.15, 27.54], [-2.3, -0.77, 27.94], [-2.5, -7.22, 28.17], [-7.19, -2.14, 28.1], [-2.65, -4.64, 28.88], [-2.32, -2.79, 46.9], [-3.35, -0.82, 46.32], [-4.69, -2.8, 44.48], [-2.48, -2.8, 43.27], [-3.6, -0.83, 42.07], [-4.75, -2.8, 40.22], [-2.52, -2.8, 39.63], [-4.73, -2.8, 37.76], [-2.5, -2.79, 37.18], [-3.64, -0.83, 35.32], [-1.47, -0.88, 34.18], [-2.55, -2.63, 33.04], [-3.8, -0.73, 31.09], [-1.7, -0.69, 30.16], [-5.6, -4.75, 46.9], [-6.63, -2.78, 46.32], [-7.97, -4.77, 44.48], [-5.76, -4.77, 43.27], [-6.88, -2.8, 42.07], [-8.02, -4.76, 40.22], [-5.79, -4.76, 39.63], [-8.0, -4.76, 37.76], [-5.77, -4.76, 37.18], [-6.91, -2.8, 35.32], [-4.73, -2.83, 33.93], [-5.64, -5.01, 32.97], [-7.04, -2.92, 30.59], [-4.88, -2.75, 31.18], [-5.6, -8.68, 46.9], [-6.63, -6.71, 46.32], [-7.97, -8.7, 44.48], [-5.76, -8.7, 43.27], [-6.88, -6.73, 42.07], [-8.02, -8.7, 40.22], [-5.79, -8.7, 39.63], [-8.0, -8.69, 37.76], [-5.77, -8.69, 37.18], [-6.91, -6.73, 35.32], [-4.68, -6.69, 34.26], [-5.95, -8.73, 32.68], [-6.93, -6.79, 31.35], [-4.72, -6.92, 30.34], [-2.32, -6.72, 46.9], [-3.35, -4.75, 46.32], [-4.69, -6.73, 44.48], [-2.48, -6.73, 43.27], [-3.6, -4.76, 42.07], [-4.75, -6.73, 40.22], [-2.52, -6.73, 39.63], [-4.73, -6.73, 37.76], [-2.5, -6.72, 37.18], [-3.64, -4.77, 35.32], [-1.45, -4.69, 33.96], [-2.63, -6.98, 32.91], [-3.8, -4.85, 31.0], [-1.51, -4.79, 31.42], [-5.6, -0.82, 46.9], [-3.35, -8.68, 46.32], [-1.42, -0.84, 44.48], [-5.76, -0.83, 43.27], [-3.6, -8.7, 42.07], [-1.47, -0.83, 40.22], [-5.79, -0.83, 39.63], [-1.45, -0.83, 37.76], [-5.77, -0.83, 37.18], [-3.64, -8.7, 35.32], [-8.05, -8.7, 34.24], [-5.91, -0.54, 32.87], [-3.72, -8.76, 31.26], [-8.09, -8.52, 30.25]], "largest_force_eV_per_A": 0.066}, "run_times": ["structure search with the learned potential PET-MAD and D3 (182 atoms): 559 s on 16 vCPUs (AMD EPYC).", "r²SCAN+rVV10 potentials and edges of a bulk crystal in our DFT code, 2 runs (7 to 28 atoms): 6 to 10 s each on 16 vCPUs (AMD EPYC).", "HSE06 band edges of a bulk crystal in our DFT code (28 atoms): 8 s on 60 vCPUs (AMD EPYC).", "HSE06 band edges of a bulk crystal in our DFT code (7 atoms): 7 s on 16 vCPUs (AMD EPYC).", "r²SCAN+rVV10 relaxation of a slab in our DFT code, 4 runs (70 to 182 atoms): 138 to 3,746 s each on 16 vCPUs (Intel Xeon).", "r²SCAN+rVV10 single point of a slab in our DFT code, 3 runs (70 to 182 atoms): 45 to 569 s each on 16 vCPUs (Intel Xeon)."]}